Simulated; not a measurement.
{"property": "energy of a planar fault in a random alloy", "host": "W", "host_structure": "bcc", "alloy": "W(1−x)Re(x) at x = 0.083", "fault": "midpoint of the slip by 1/2[1 -1 1] on (1 1 0)", "series": ["The midpoint of the slip by 1/2[1 -1 1] on (1 1 0) in bcc W(1−x)Re(x)", "The midpoint of the slip by 1/2[1 -1 1] on (1 1 0) in bcc W with a guest on a twelfth of the sites of W"], "definition": "The energy is the excess over the same cell before it slips, for each unit of area. The midpoint lies at or near the top of the slip's barrier. It's the mean over six planes, each slipped in turn, with no atoms changing places, and so with no segregation. The alloy is taken as random, in the host's structure, and needn't be stable so.", "method": "r²SCAN, with plane waves and PAW, in a leaning periodic cell of 72 atoms with no vacuum, and one fault in its 13 Å. The cell is a special quasirandom one of our own making, with as many guests in each plane, annealed so that their pairs, and the changes in those on slipping, are near a random alloy's. Its volume and atoms were relaxed. After each slip the atoms and the cell's height relaxed again, with each atomic plane's centre held sideways. The plane waves faded out smoothly about a cutoff of 420 eV, with Gaussian smearing of 0.2 eV, and energies are taken to zero width. It was relaxed on 3×3×2 k-points, and its energy is on 6×5×4. The DFT code's search for lower electronic states ran on each final structure, on the coarser mesh, and included magnetic ones. PBEsol and RPBE repeated every slip as single points on r²SCAN's structures, at 330 and 330 eV. The structures were scaled by 0.995 for PBEsol and 1.009 for RPBE, which brings the pure host to that functional's own volume. There is no spin–orbit coupling, and no vibration or temperature. r²SCAN took 3 such cells, from different seeds, and the energy is their mean. The other methods took the first alone, and add r²SCAN's change from that to the mean. The details below are the first's.", "known_errors": "The energy of slip hasn't been checked against measurements. Denser k-meshes moved three metallic alloys' energies by about 2 mJ/m² or less, which is up to a third of a small one. Six pure metals in this short cell were within 3 mJ/m² of their own records, which is 16% for Ag. Dilute cells from different seeds can be alike, and then understate the error. ", "fault_energy_mJ_per_m2": {"r2SCAN": 1780, "PBEsol": 1660, "RPBE": 1547}, "agreement": "The methods agree on the sign. They span 233, or 14% of their mean size.", "by_cell_r2SCAN_mJ_per_m2": [1780, 1781, 1781], "by_slip_mJ_per_m2": {"r2SCAN": [1780, 1776, 1780, 1783, 1781, 1777], "PBEsol": [1660, 1657, 1661, 1662, 1661, 1658], "RPBE": [1547, 1544, 1548, 1550, 1547, 1544]}, "standard_deviation_of_single_slips_r2SCAN_mJ_per_m2": 2.5, "at_the_fault_r2SCAN": {"on_the_coarser_mesh_mJ_per_m2": 1775, "expansion_along_the_normal_ang": 0.19, "bonds_across_a_plane": {"Re–Re": {"count": 0.2, "mean_ang": 2.845}, "Re–W": {"count": 3.7, "mean_ang": 2.806}, "W–W": {"count": 20.2, "mean_ang": 2.79}}}, "before_the_slip_r2SCAN": {"a_ang": 3.163, "a_over_the_host's": 0.998, "bonds_in_the_cell": {"Re–Re": {"count": 1.0, "mean_ang": 2.776}, "Re–W": {"count": 46.0, "mean_ang": 2.735}, "W–W": {"count": 241.0, "mean_ang": 2.739}}, "mean_bader_charges_e": {"W": 0.06, "Re": -0.68}, "cell_ang": [[7.304, -5.164, 0.0], [1.826, 10.329, 0.0], [0.0, 0.0, 13.418]], "atoms_ang": ["W 0.913 1.288 1.118", "W 7.300 -1.285 1.115", "W 3.652 1.279 1.112", "W 2.739 3.875 1.115", "W 6.389 1.287 1.116", "W 5.474 3.870 1.121", "W 1.832 6.461 1.119", "W 8.217 3.871 1.125", "W 4.565 6.457 1.121", "Re 1.833 -1.294 1.118", "W 5.474 -3.869 1.120", "W 4.564 -1.293 1.118", "W 0.006 -0.002 3.351", "W 6.389 -2.582 3.354", "W 2.738 -0.003 3.352", "W 1.832 2.586 3.350", "W 5.470 -0.005 3.352", "W 4.565 2.583 3.358", "W 0.916 5.168 3.359", "W 7.304 2.580 3.357", "W 3.660 5.178 3.359", "W 2.750 7.744 3.361", "W 6.385 5.173 3.358", "Re 3.650 -2.570 3.336", "W 0.917 1.294 5.591", "W 7.302 -1.293 5.590", "W 3.651 1.290 5.594", "W 2.747 3.876 5.596", "W 6.382 1.287 5.596", "W 5.476 3.873 5.589", "W 1.829 6.456 5.593", "W 8.214 3.872 5.589", "Re 4.560 6.445 5.603", "W 1.834 -1.299 5.585", "W 5.465 -3.871 5.581", "W 4.557 -1.300 5.588", "W -0.004 0.005 7.825", "W 6.383 -2.587 7.829", "W 2.745 0.003 7.828", "W 1.828 2.584 7.833", "W 5.476 0.000 7.832", "Re 4.565 2.587 7.826", "W 0.913 5.163 7.828", "W 7.300 2.585 7.824", "W 3.657 5.166 7.826", "W 2.744 7.748 7.824", "W 6.384 5.163 7.824", "W 3.657 -2.585 7.828", "W 0.912 1.289 10.064", "W 7.294 -1.296 10.067", "W 3.659 1.293 10.065", "W 2.742 3.869 10.063", "W 6.385 1.292 10.060", "W 5.480 3.876 10.060", "W 1.822 6.451 10.060", "W 8.212 3.873 10.059", "W 4.568 6.454 10.059", "W 1.829 -1.289 10.066", "Re 5.477 -3.872 10.070", "W 4.565 -1.290 10.067", "W -0.001 -0.003 12.305", "W 6.389 -2.581 12.300", "W 2.741 -0.001 12.302", "W 1.825 2.580 12.299", "Re 5.476 -0.001 12.297", "W 4.567 2.579 12.297", "W 0.909 5.165 12.296", "W 7.302 2.581 12.298", "W 3.658 5.171 12.297", "W 2.739 7.747 12.300", "W 6.392 5.165 12.302", "W 3.657 -2.575 12.304"]}, "run_times": ["r²SCAN relaxation of the perfect crystal, in the DFT code (1 atoms): 11 s on 8 vCPUs (AMD EPYC).", "r²SCAN relaxation and single point of the perfect alloy, in the DFT code, 3 runs (72 atoms): 635 to 762 s each on 16 vCPUs (AMD EPYC).", "r²SCAN relaxation and single point of the alloy, slipped on one plane, in the DFT code, 18 runs (72 atoms): 538 to 955 s each on 16 vCPUs (AMD EPYC).", "PBEsol search for the perfect crystal's volume, in the DFT code (1 atoms): 5 s on 8 vCPUs (AMD EPYC).", "PBEsol single points on r²SCAN's structures, in the DFT code, 7 runs (72 atoms): 164 to 214 s each on 16 vCPUs (AMD EPYC).", "RPBE search for the perfect crystal's volume, in the DFT code (1 atoms): 5 s on 8 vCPUs (AMD EPYC).", "RPBE single points on r²SCAN's structures, in the DFT code, 7 runs (72 atoms): 176 to 245 s each on 16 vCPUs (AMD EPYC)."]}